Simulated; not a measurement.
{"material": "Cmcm HfSi₂(021) on Cmcm InVO₄(112)", "family": "metals on semiconductors and insulators", "design": {"substrate": "InVO4", "film": "HfSi2", "fit": 1}, "method": "One abrupt interface between two stoichiometric slabs in vacuum, at 0 K, with the film strained to the substrate. Indices are on the axes of each space group's standard setting. Each crystal was relaxed beforehand in r²SCAN+rVV10 in VASP. The learned potential PET-MAD ranked its faces and endings, and with D3 chose the arrangement, and but for magnetic metals and some other magnets set the film's thinning and inner displacements and each slab's far face, which DFT holds as they are. r²SCAN+rVV10 in our DFT code (PAW, 480 eV, dipole correction) relaxed up to 6 Å on each side of the interface, and the same atoms of each slab alone, for up to three pairs of endings. The values are those of the pair with the highest work of separation less the cost of its two cuts, which is the potential's less what the bare slabs gain in DFT. Band edges are those of the unstrained bulk crystals in HSE06, plus any spin–orbit shift from r²SCAN in VASP, lined up by the atoms' potentials in each slab's middle, and followed to the interface along any field there.", "check_against_measurements": {"summary": "The barriers were compared with published measurements on 249 pairs, whatever face was measured and with a pair's two barriers related by its measured gap, and were 0.45 eV off for electrons and 0.53 for holes (root mean square), with the largest misses on wide gaps. Their differences between two substrates under one metal beat predicting none, though for electrons only narrowly without the gaps of over 5 eV, but those between two metals on one substrate didn't: they were 0.44 eV off against 0.38, though 70% of those measured at 0.2 eV or more had the right sign. The works were compared with those of 62 pairs, mostly from liquid drops on ceramics or glass and then raised by 28% (the median by which the solid metals' calculated surface energies exceed their liquids' measured surface tensions), and were 0.76 J/m² too high on average, most of all on nitrides, SiC and diamond, and their differences were worse than predicting none (1.04 against 0.54 J/m²). The dipole is unchecked. Where two metals' barriers were calculated to differ by 0.65 eV or more, the measured difference was typically a third of that, so a ranking of metals is the calculation's, and may not hold in real contacts. The 25 electron barriers that were calculated at 0.6 eV or less, with 1.5 eV or more for holes, were 0.5 eV too low on average. About a fifth of the library was added after this comparison: most of its magnets, ordered alloys and semimetals, every crystal of over 24 atoms, and those with Pr, Nd or a noble gas. Eleven electron barriers with those metals, seven of them Cr's, were then 0.77 eV off, or 0.43 without Cr on BN, which was 2.2 eV too low. Three more were stopped unfinished.", "properties": {"electron barrier": {"bar": "missed, with an error in a change of substrate of 0.63 eV, against a bar of 0.40 and 1.31 for predicting no change", "least_change_taken_as_resolved": "0.65 eV"}, "hole barrier": {"bar": "missed, with an error in a change of substrate of 0.80 eV, against a bar of 0.40 and 1.71 for predicting no change", "least_change_taken_as_resolved": "0.8 eV"}}, "failed": {"a barrier's change between two metals on one substrate": "an error of 0.44 eV, against a bar of 0.40 and 0.38 for predicting no change", "work of separation": "an error in a change of 1.04 J/m², against a bar of 0.45 and 0.54 for predicting no change"}}, "known_limit": "Against measurements of liquid metals on crystals with a gap, this method's works of separation did worse than predicting no change. They are those of ideal, clean faces, and can be many times the measured ones, above all on diamond, SiC and nitrides.", "warnings": ["Nothing tests how far the two crystals would react in time, or whether this interface could be grown. Other faces, endings or oxygen contents can give very different values."], "caution": "Some of these results are doubtful; see the notes after them.", "substrate": {"formula": "InVO4", "space_group": "Cmcm", "lattice_lengths_A": [5.751, 8.446, 6.621], "face": "(112)", "cells_in_the_ending": 1, "outer_planes_before_relaxing": "O, O₂ at 1.1 Å, VO at 1.4 Å, In₂ at 1.8 Å (the cut goes through a plane of O₃, and leaves it partly filled, with O₂)", "on_the_relaxed_bare_face": "each element's outermost atom lies at a depth of 0.0 Å for O, 1.4 Å for V and 2.0 Å for In", "hse06_gap_eV": 4.65, "r2scan_rvv10_gap_without_spin_orbit_coupling_eV": 3.53, "spin_orbit_coupling_included": true, "bare_ionisation_energy_eV": 9.25, "bare_electron_affinity_eV": 4.6}, "film": {"formula": "HfSi2", "space_group": "Cmcm", "lattice_lengths_A": [3.649, 14.542, 3.638], "face": "(021)", "cells_in_the_ending": 1, "outer_planes_before_relaxing": "Si, Si at 0.3 Å, Hf₂ at 1.2 Å, Si at 2.0 Å", "on_the_relaxed_bare_face": "each element's outermost atom lies at a depth of 0.0 Å for Si and 1.1 Å for Hf", "note": "The lattice lengths are the unstrained crystal's, and the bare levels the strained film's.", "bare_work_function_eV": 4.88}, "fit": "4 cells of HfSi₂(021) on 2 of InVO₄(112), with [3-12] along [1-10], in 118.4 Å² and 264 atoms; the film is strained by +4.5% and −4.5% in the plane and +0.4% along its normal", "values": {"electron_barrier_eV": 1.06, "hole_barrier_eV": 3.58, "work_of_separation_J_per_m2": 1.39, "shortest_distance_across_A": 1.67, "interface_dipole_eV": -0.79}, "standard_errors": {}, "definitions": {"electron_barrier_eV": "The substrate's conduction edge less the Fermi level.", "hole_barrier_eV": "The Fermi level less the substrate's valence edge.", "work_of_separation_J_per_m2": "The energy to part the interface into two relaxed slabs, with the film still strained.", "shortest_distance_across_A": "The shortest distance between an atom of the substrate and one of the film.", "interface_dipole_eV": "How far joining raises the film's levels against the substrate's, from where a common vacuum level puts them."}, "search": ["the learned potential PET-MAD, with D3's dispersion, relaxed 32 placings, and has a work of separation of 1.54 J/m² for this one", "InVO₄ ends, before relaxing and in one cell of its face, in O, O₂ at 1.1 Å, VO at 1.4 Å, In₂ at 1.8 Å (the cut goes through a plane of O₃, and leaves it partly filled, with O₂)", "HfSi₂ ends, before relaxing and in one cell of its face, in Si, Si at 0.3 Å, Hf₂ at 1.2 Å, Si at 2.0 Å"], "other_endings": [], "bonding": "shortest distance across 1.67 Å (Si–O, the film's atom first); contacts within 1.17 times their covalent radii and 0.7 Å of both atoms' shortest: Si–O 5.1 per nm² at 1.67–1.76 Å, Hf–O 4.2 per nm² at 2.08–2.37 Å, Si–In 2.5 per nm² at 2.65–2.85 Å, Si–V 1.7 per nm² at 2.88–3.07 Å, Hf–In 1.7 per nm² at 3.30–3.56 Å", "structure": {"cell_A": [[10.218, 0.0, 0.0], [1.364, 11.586, 0.0], [0.0, 0.0, 46.08]], "symbols": "O O O O V In In V O O O O O O O O V In In V O O O O O O O O V In In V O O O O O O O O V In In V O O O O O O O O V In In V O O O O O O O O V In In V O O O O O O O O V In In V O O O O O O O O V In In V O O O O O O O O V In In V O O O O O O O O V In In V O O O O O O O O V In In V O O O O O O O O V In In V O O O O O O O O V In In V O O O O O O O O V In In V O O O O Si Si Hf Hf Si Si Si Si Hf Hf Si Si Si Si Hf Hf Si Si Si Si Hf Hf Si Si Si Si Hf Hf Si Si Si Si Hf Hf Si Si Si Si Hf Hf Si Si Si Si Hf Hf Si Si Si Si Hf Hf Si Si Si Si Hf Hf Si Si Si Si Hf Hf Si Si Si Si Hf Hf Si Si Si Si Hf Hf Si Si Si Si Hf Hf Si Si Si Si Hf Hf Si Si Si Si Hf Hf Si Si", "substrate_atoms": 168, "positions_from_the_learned_potential_A": [[4.57, 8.92, 6.8], [1.64, 9.93, 8.08], [3.9, 4.15, 8.25], [4.83, 1.47, 8.24], [5.14, 9.35, 8.23], [4.63, 5.82, 9.04], [1.16, 0.05, 8.8], [3.94, 2.6, 9.11], [4.3, 10.67, 8.94], [4.99, 7.81, 9.34], [2.34, 1.96, 9.5], [1.43, 5.23, 9.64], [4.74, 2.91, 10.54], [3.7, 6.05, 10.95], [0.67, 0.14, 10.91], [2.83, 9.07, 11.07], [2.04, 5.54, 11.17], [1.37, 2.1, 11.46], [4.59, 7.96, 11.47], [2.06, 10.28, 11.9], [1.21, 6.77, 11.91], [1.95, 4.09, 12.14], [5.52, 9.71, 12.26], [3.11, 1.32, 12.43], [2.85, 10.63, 13.31], [0.42, 2.21, 13.46], [3.96, 7.83, 13.58], [4.73, 5.16, 13.77], [3.89, 1.66, 13.85], [4.6, 9.81, 14.22], [1.36, 4.02, 14.22], [3.94, 6.38, 14.59], [3.11, 2.88, 14.67], [3.87, 0.21, 14.86], [2.3, 5.83, 14.98], [1.24, 9.0, 15.13], [4.73, 6.72, 16.02], [3.66, 9.89, 16.18], [0.73, 3.93, 16.3], [1.49, 1.26, 16.49], [2.02, 9.34, 16.56], [1.36, 5.91, 16.94], [3.24, 0.12, 16.94], [0.71, 2.48, 17.31], [6.35, 10.56, 17.38], [2.0, 7.89, 17.57], [4.18, 1.93, 17.69], [3.11, 5.1, 17.85], [1.49, 2.82, 18.74], [5.53, 5.99, 18.9], [2.6, 0.03, 19.02], [4.73, 8.94, 19.21], [3.89, 5.44, 19.28], [3.24, 2.01, 19.65], [1.36, 7.8, 19.65], [3.94, 10.16, 20.03], [3.11, 6.66, 20.1], [3.87, 3.99, 20.29], [2.3, 9.61, 20.41], [4.98, 1.2, 20.57], [4.68, 10.54, 21.47], [2.27, 2.08, 21.64], [5.86, 7.78, 21.78], [1.51, 5.09, 21.93], [0.64, 1.5, 22.02], [1.31, 9.75, 22.38], [3.23, 3.96, 22.29], [5.91, 6.33, 22.76], [4.97, 2.86, 22.71], [0.51, 0.09, 23.13], [4.3, 5.71, 23.12], [2.99, 8.92, 23.48], [1.8, 6.49, 24.23], [5.41, 10.05, 24.17], [2.68, 3.89, 24.39], [2.75, 1.15, 24.56], [3.94, 9.39, 24.73], [3.75, 5.77, 25.19], [9.78, 0.04, 25.27], [2.29, 2.52, 25.32], [3.12, 10.5, 25.84], [4.5, 8.07, 25.78], [0.87, 2.78, 26.49], [3.45, 2.61, 26.8], [9.68, 8.92, 6.8], [6.75, 9.93, 8.08], [9.01, 4.15, 8.25], [9.94, 1.47, 8.24], [10.25, 9.35, 8.23], [9.73, 5.82, 9.04], [6.27, 0.05, 8.8], [9.05, 2.6, 9.11], [9.41, 10.67, 8.94], [10.1, 7.81, 9.34], [7.45, 1.96, 9.5], [6.54, 5.23, 9.64], [9.85, 2.91, 10.54], [8.81, 6.05, 10.95], [5.78, 0.14, 10.91], [7.94, 9.07, 11.07], [7.15, 5.54, 11.17], [6.48, 2.1, 11.46], [9.7, 7.96, 11.47], [7.17, 10.28, 11.9], [6.32, 6.77, 11.91], [7.06, 4.09, 12.14], [10.63, 9.71, 12.26], [8.22, 1.32, 12.43], [7.96, 10.63, 13.31], [5.53, 2.21, 13.46], [9.07, 7.83, 13.58], [9.84, 5.16, 13.77], [9.0, 1.66, 13.85], [9.71, 9.81, 14.22], [6.47, 4.02, 14.22], [9.05, 6.38, 14.59], [8.22, 2.88, 14.67], [8.98, 0.21, 14.86], [7.41, 5.83, 14.98], [6.35, 9.0, 15.13], [9.84, 6.72, 16.02], [8.77, 9.89, 16.18], [5.84, 3.93, 16.3], [6.6, 1.26, 16.49], [7.13, 9.34, 16.56], [6.47, 5.91, 16.94], [8.35, 0.12, 16.94], [5.82, 2.48, 17.31], [11.46, 10.56, 17.38], [7.11, 7.89, 17.57], [9.29, 1.93, 17.69], [8.22, 5.1, 17.85], [6.6, 2.82, 18.74], [10.64, 5.99, 18.9], [7.71, 0.03, 19.02], [9.84, 8.94, 19.21], [9.0, 5.44, 19.28], [8.35, 2.01, 19.65], [6.47, 7.8, 19.65], [9.05, 10.16, 20.03], [8.22, 6.66, 20.1], [8.98, 3.99, 20.29], [7.41, 9.61, 20.41], [10.09, 1.2, 20.57], [9.8, 10.53, 21.47], [7.41, 2.13, 21.62], [11.01, 7.73, 21.86], [6.73, 5.15, 21.94], [5.76, 1.6, 21.98], [6.48, 9.86, 22.29], [8.47, 3.96, 22.3], [0.84, 6.27, 22.89], [10.12, 2.72, 22.88], [5.63, 0.22, 23.12], [9.45, 5.59, 23.3], [8.09, 8.88, 23.22], [6.61, 6.62, 24.27], [10.36, 9.93, 24.28], [7.73, 3.87, 24.3], [7.92, 1.17, 24.54], [8.91, 9.0, 24.65], [8.33, 5.77, 25.19], [4.8, 0.27, 25.16], [7.35, 2.52, 25.28], [7.76, 9.46, 25.9], [9.52, 7.5, 25.08], [5.53, 2.78, 25.31], [8.49, 2.91, 26.64], [8.71, 5.89, 39.28], [5.41, 3.97, 38.86], [9.04, 8.31, 38.17], [6.12, 6.42, 37.99], [3.76, 5.03, 37.33], [8.86, 6.0, 36.94], [6.97, 4.85, 36.03], [9.95, 8.84, 35.62], [7.67, 7.41, 34.96], [4.65, 5.51, 34.68], [10.35, 6.99, 34.01], [7.53, 5.13, 33.68], [5.63, 4.01, 32.74], [8.58, 7.95, 32.39], [6.31, 6.55, 31.7], [1.05, 7.53, 31.47], [8.98, 6.11, 30.76], [6.14, 4.29, 30.41], [10.03, 8.94, 29.51], [7.19, 7.09, 29.07], [4.81, 5.6, 28.4], [9.92, 6.65, 28.28], [7.66, 5.25, 27.69], [5.01, 3.42, 26.77], [0.71, 2.99, 39.28], [7.62, 1.07, 38.86], [1.04, 5.41, 38.17], [8.34, 3.52, 37.99], [5.97, 2.14, 37.33], [0.86, 3.1, 36.94], [9.18, 1.95, 36.03], [1.94, 5.94, 35.62], [9.88, 4.51, 34.96], [6.86, 2.62, 34.68], [2.35, 4.09, 34.01], [9.75, 2.24, 33.68], [7.84, 1.11, 32.74], [10.8, 5.05, 32.4], [8.51, 3.63, 31.7], [3.29, 4.61, 31.47], [1.0, 3.19, 30.78], [8.34, 1.34, 30.39], [2.03, 5.97, 29.54], [9.45, 4.13, 29.13], [7.06, 2.74, 28.5], [1.93, 3.67, 28.23], [9.81, 2.27, 27.49], [6.75, 0.45, 27.21], [6.5, 8.78, 39.28], [3.19, 6.86, 38.86], [6.83, 11.2, 38.17], [3.91, 9.31, 37.99], [1.54, 7.93, 37.33], [6.65, 8.89, 36.94], [4.76, 7.75, 36.03], [6.37, 0.15, 35.62], [5.46, 10.31, 34.96], [2.43, 8.41, 34.68], [8.14, 9.88, 34.01], [5.32, 8.03, 33.68], [3.41, 6.91, 32.74], [6.38, 10.84, 32.38], [4.11, 9.41, 31.68], [9.06, 10.43, 31.46], [6.78, 9.02, 30.69], [3.95, 7.12, 30.41], [6.42, 0.17, 29.48], [4.99, 9.91, 28.91], [2.6, 8.47, 28.59], [7.74, 9.5, 27.94], [5.17, 8.01, 27.4], [2.14, 6.14, 27.23], [2.92, 0.09, 39.28], [11.2, 9.76, 38.86], [3.25, 2.52, 38.17], [0.33, 0.62, 37.99], [9.55, 10.83, 37.33], [3.07, 0.2, 36.94], [2.54, 10.64, 36.03], [4.16, 3.05, 35.62], [1.88, 1.62, 34.96], [10.44, 11.3, 34.68], [4.56, 1.19, 34.01], [3.1, 10.93, 33.68], [1.2, 9.8, 32.74], [2.8, 2.13, 32.39], [0.49, 0.73, 31.73], [5.48, 1.73, 31.44], [3.19, 0.3, 30.74], [1.72, 10.06, 30.44], [4.31, 3.16, 29.46], [1.44, 1.23, 29.18], [10.71, 11.41, 28.43], [4.08, 0.91, 28.21], [3.22, 10.92, 27.53], [10.49, 9.03, 27.25]], "relaxed_positions_A": [[4.57, 8.92, 6.8], [1.64, 9.93, 8.08], [3.9, 4.15, 8.25], [4.83, 1.47, 8.24], [5.14, 9.35, 8.23], [4.63, 5.82, 9.04], [1.16, 0.05, 8.8], [3.94, 2.6, 9.11], [4.3, 10.67, 8.94], [4.99, 7.81, 9.34], [2.34, 1.96, 9.5], [1.43, 5.23, 9.64], [4.74, 2.91, 10.54], [3.7, 6.05, 10.95], [0.67, 0.14, 10.91], [2.83, 9.07, 11.07], [2.04, 5.54, 11.17], [1.37, 2.1, 11.46], [4.59, 7.96, 11.47], [2.06, 10.28, 11.9], [1.21, 6.77, 11.91], [1.95, 4.09, 12.14], [5.52, 9.71, 12.26], [3.11, 1.32, 12.43], [2.85, 10.63, 13.31], [0.42, 2.21, 13.46], [3.96, 7.83, 13.58], [4.73, 5.16, 13.77], [3.89, 1.66, 13.85], [4.6, 9.81, 14.22], [1.36, 4.02, 14.22], [3.94, 6.38, 14.59], [3.11, 2.88, 14.67], [3.87, 0.21, 14.86], [2.3, 5.83, 14.98], [1.24, 9.0, 15.13], [4.73, 6.72, 16.02], [3.66, 9.89, 16.18], [0.73, 3.93, 16.3], [1.49, 1.26, 16.49], [2.02, 9.34, 16.56], [1.36, 5.91, 16.94], [3.24, 0.12, 16.94], [0.71, 2.48, 17.31], [6.35, 10.56, 17.38], [2.0, 7.89, 17.57], [4.18, 1.93, 17.69], [3.11, 5.1, 17.85], [1.49, 2.82, 18.74], [5.53, 5.99, 18.9], [2.6, 0.03, 19.02], [4.73, 8.94, 19.21], [3.89, 5.44, 19.28], [3.24, 2.01, 19.65], [1.36, 7.8, 19.65], [3.94, 10.16, 20.03], [3.11, 6.66, 20.1], [3.87, 3.99, 20.29], [2.3, 9.61, 20.41], [4.98, 1.2, 20.57], [4.7, 10.53, 21.46], [2.3, 2.09, 21.6], [5.83, 7.75, 21.74], [1.51, 5.05, 21.89], [0.68, 1.49, 21.98], [1.32, 9.69, 22.4], [3.23, 3.94, 22.34], [5.92, 6.3, 22.74], [4.99, 2.83, 22.71], [0.66, 0.03, 22.96], [4.33, 5.65, 23.16], [2.98, 8.87, 23.51], [1.83, 6.42, 24.19], [5.42, 9.97, 24.22], [2.58, 3.77, 24.4], [2.91, 1.04, 24.57], [3.92, 9.34, 24.77], [3.75, 5.62, 25.23], [9.97, 0.29, 25.06], [2.19, 2.34, 25.28], [3.12, 10.45, 25.89], [4.41, 8.03, 25.85], [0.88, 2.83, 26.64], [3.37, 2.49, 26.81], [9.68, 8.92, 6.8], [6.75, 9.93, 8.08], [9.01, 4.15, 8.25], [9.94, 1.47, 8.24], [10.25, 9.35, 8.23], [9.73, 5.82, 9.04], [6.27, 0.05, 8.8], [9.05, 2.6, 9.11], [9.41, 10.67, 8.94], [10.1, 7.81, 9.34], [7.45, 1.96, 9.5], [6.54, 5.23, 9.64], [9.85, 2.91, 10.54], [8.81, 6.05, 10.95], [5.78, 0.14, 10.91], [7.94, 9.07, 11.07], [7.15, 5.54, 11.17], [6.48, 2.1, 11.46], [9.7, 7.96, 11.47], [7.17, 10.28, 11.9], [6.32, 6.77, 11.91], [7.06, 4.09, 12.14], [10.63, 9.71, 12.26], [8.22, 1.32, 12.43], [7.96, 10.63, 13.31], [5.53, 2.21, 13.46], [9.07, 7.83, 13.58], [9.84, 5.16, 13.77], [9.0, 1.66, 13.85], [9.71, 9.81, 14.22], [6.47, 4.02, 14.22], [9.05, 6.38, 14.59], [8.22, 2.88, 14.67], [8.98, 0.21, 14.86], [7.41, 5.83, 14.98], [6.35, 9.0, 15.13], [9.84, 6.72, 16.02], [8.77, 9.89, 16.18], [5.84, 3.93, 16.3], [6.6, 1.26, 16.49], [7.13, 9.34, 16.56], [6.47, 5.91, 16.94], [8.35, 0.12, 16.94], [5.82, 2.48, 17.31], [11.46, 10.56, 17.38], [7.11, 7.89, 17.57], [9.29, 1.93, 17.69], [8.22, 5.1, 17.85], [6.6, 2.82, 18.74], [10.64, 5.99, 18.9], [7.71, 0.03, 19.02], [9.84, 8.94, 19.21], [9.0, 5.44, 19.28], [8.35, 2.01, 19.65], [6.47, 7.8, 19.65], [9.05, 10.16, 20.03], [8.22, 6.66, 20.1], [8.98, 3.99, 20.29], [7.41, 9.61, 20.41], [10.09, 1.2, 20.57], [9.83, 10.53, 21.44], [7.42, 2.1, 21.61], [11.01, 7.69, 21.83], [6.75, 5.14, 21.92], [5.77, 1.57, 21.98], [6.47, 9.8, 22.33], [8.45, 3.9, 22.36], [0.85, 6.22, 22.87], [10.11, 2.64, 22.92], [5.65, 0.18, 23.09], [9.47, 5.54, 23.3], [8.17, 8.93, 23.16], [6.64, 6.66, 24.21], [10.45, 10.04, 24.29], [7.63, 3.92, 24.33], [7.84, 1.18, 24.6], [8.99, 9.06, 24.61], [8.35, 5.81, 25.17], [4.86, 0.19, 25.16], [7.28, 2.54, 25.32], [7.83, 9.53, 25.82], [9.56, 7.54, 25.02], [5.43, 2.64, 25.32], [8.52, 2.9, 26.59], [8.7, 5.84, 39.33], [5.39, 3.92, 38.91], [9.03, 8.26, 38.22], [6.11, 6.37, 38.04], [3.75, 4.98, 37.38], [8.85, 5.95, 36.99], [6.96, 4.8, 36.08], [9.93, 8.79, 35.67], [7.66, 7.36, 35.01], [4.63, 5.46, 34.73], [10.34, 6.94, 34.06], [7.52, 5.09, 33.73], [5.61, 3.96, 32.79], [8.58, 7.91, 32.43], [6.31, 6.5, 31.74], [1.06, 7.48, 31.5], [8.99, 6.08, 30.8], [6.15, 4.25, 30.44], [10.06, 8.91, 29.55], [7.25, 7.08, 29.12], [4.85, 5.55, 28.34], [9.96, 6.63, 28.32], [7.68, 5.28, 27.68], [4.93, 3.29, 26.79], [0.69, 2.94, 39.33], [7.61, 1.02, 38.91], [1.02, 5.36, 38.22], [8.32, 3.47, 38.04], [5.96, 2.09, 37.38], [0.85, 3.05, 36.99], [9.17, 1.9, 36.08], [1.93, 5.89, 35.67], [9.87, 4.46, 35.01], [6.85, 2.57, 34.73], [2.33, 4.04, 34.06], [9.73, 2.19, 33.73], [7.83, 1.06, 32.79], [10.79, 5.01, 32.44], [8.51, 3.59, 31.75], [3.29, 4.58, 31.5], [1.0, 3.16, 30.82], [8.29, 1.31, 30.45], [2.08, 5.94, 29.59], [9.44, 4.12, 29.17], [7.1, 2.72, 28.48], [1.99, 3.62, 28.26], [9.78, 2.21, 27.47], [6.8, 0.44, 27.23], [6.48, 8.73, 39.33], [3.18, 6.81, 38.91], [6.82, 11.16, 38.22], [3.9, 9.27, 38.04], [1.53, 7.88, 37.38], [6.64, 8.84, 36.99], [4.74, 7.7, 36.08], [6.36, 0.1, 35.67], [5.44, 10.26, 35.01], [2.42, 8.36, 34.73], [8.12, 9.83, 34.06], [5.31, 7.98, 33.73], [3.4, 6.86, 32.79], [6.36, 10.79, 32.42], [4.09, 9.37, 31.73], [9.04, 10.38, 31.48], [6.75, 8.98, 30.7], [3.97, 7.09, 30.43], [6.42, 0.14, 29.5], [4.98, 9.85, 28.95], [2.61, 8.45, 28.6], [7.75, 9.45, 27.9], [5.3, 7.98, 27.36], [2.14, 6.11, 27.28], [2.91, 0.04, 39.33], [11.18, 9.71, 38.91], [3.24, 2.47, 38.22], [0.32, 0.58, 38.04], [9.54, 10.78, 37.38], [3.06, 0.15, 36.99], [2.53, 10.59, 36.08], [4.14, 3.0, 35.67], [1.87, 1.57, 35.01], [10.42, 11.26, 34.73], [4.55, 1.15, 34.06], [3.09, 10.88, 33.73], [1.19, 9.75, 32.79], [2.79, 2.1, 32.43], [0.49, 0.69, 31.77], [5.48, 1.68, 31.48], [3.18, 0.24, 30.76], [1.73, 10.02, 30.48], [4.36, 3.1, 29.48], [1.41, 1.2, 29.24], [10.69, 11.4, 28.52], [4.07, 0.85, 28.24], [3.23, 10.94, 27.54], [10.49, 9.05, 27.29]], "largest_force_eV_per_A": 0.069}, "notes_on_the_results": {"warnings": ["InVO₄'s bare levels, and so the dipole, are those of its partly filled plane, and may be far from a real surface's. So may the line-up, where the crystals hardly bond.", "The joined cell has rearranged, moving an atom of O in InVO₄ by 1.3 Å, and another search could end elsewhere."]}, "run_times": ["structure search with the learned potential PET-MAD and D3 (264 atoms): 644 s on 16 vCPUs (AMD EPYC).", "r²SCAN+rVV10 potentials and edges of a bulk crystal in our DFT code (12 atoms): 9 s on 16 vCPUs (AMD EPYC).", "HSE06 band edges of a bulk crystal in our DFT code (12 atoms): 11 s on 16 vCPUs (Intel Xeon).", "r²SCAN+rVV10 relaxation of a slab in our DFT code, 3 runs (96 to 264 atoms): 151 to 2,056 s each on 16 vCPUs (Intel Xeon).", "r²SCAN+rVV10 single point of a slab in our DFT code, 2 runs (168 to 264 atoms): 138 to 551 s each on 60 vCPUs (Intel Xeon).", "r²SCAN+rVV10 single point of a slab in our DFT code (96 atoms): 114 s on 16 vCPUs (Intel Xeon)."]}